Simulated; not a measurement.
{"series": "Adsorption of MeOH on monoclinic HfO₂(001)", "what_changes": "how the surface is ended", "about": "These values are gathered from the members' own records, and the series may have further members that aren't given here. A pair of members is compared in the methods that have both. The methods disagree on it if two put it in opposite orders, each by more than any stated margin, and it's otherwise too close to tell if one is within that margin. Signs are counted likewise. A percentage is null where the mean size is within the margin. Agreement between methods doesn't show that they're right.", "quantities": [{"quantity": "adsorption energy, in eV", "methods_and_checks": ["Plane-wave PAW DFT, with one adsorbate in a periodic slab's cell. A learned potential proposed the poses, r²SCAN+rVV10 relaxed the best, and the other functionals took its lowest structure, which they relaxed again on metals and left as it was elsewhere, so another form may be lower in them. Each value is for the lowest structure found in which the adsorbate stays whole, counted from the clean slab and the free adsorbate, and is negative for binding. A member that reacted in every start, or in effect in its lowest structure, is missing. Reactions weren't searched for and no barrier was calculated, so a member with no remark on a lower product may be only metastable too. Members can also differ in their cell, as each one's coverage shows, and unlike surfaces in their slab's thickness and in how fully they're ended."], "members": [{"member": "bare monoclinic HfO₂(001)", "note": "0.9 per nm²; O bonded to the surface's Hf at 2.31 Å, hydrogen-bonded; counted from a metastable form of the clean slab; the search also met a lower product of a reaction, at -2.82 eV in r²SCAN+rVV10", "r²SCAN+rVV10": -1.81, "rev-vdW-DF2": -1.57, "RPBE-D3": -1.28, "HSE06-D3": -1.69, "ωB97M-V": -1.79}, {"member": "fluorinated monoclinic HfO₂(001), with 7.6 bridging F per nm²", "note": "0.9 per nm²; O bonded to the surface's Hf at 2.24 Å, hydrogen-bonded; counted from a metastable form of the clean slab; its class is unchecked against measurements", "r²SCAN+rVV10": -1.54, "rev-vdW-DF2": -1.35, "RPBE-D3": -1.19, "HSE06-D3": -1.43, "ωB97M-V": -1.55}, {"member": "aminated monoclinic HfO₂(001), with 3.8 bridging NH₂ and 3.8 bridging OH per nm²", "note": "0.9 per nm²; O bonded to the surface's Hf at 2.39 Å, hydrogen-bonded; counted from a metastable form of the clean slab; its class is unchecked against measurements", "r²SCAN+rVV10": -1.04, "rev-vdW-DF2": -0.88, "RPBE-D3": -0.75, "HSE06-D3": -0.95, "ωB97M-V": -1.05}, {"member": "hydroxylated monoclinic HfO₂(001), with 7.6 bridging OH per nm²", "note": "0.9 per nm²; O bonded to the surface's Hf at 2.36 Å, hydrogen-bonded; its class is unchecked against measurements", "r²SCAN+rVV10": -1.15, "rev-vdW-DF2": -0.99, "RPBE-D3": -0.86, "HSE06-D3": -1.04, "ωB97M-V": -1.14}], "agreement": {"margin": 0.05, "all methods": {"on_each_member's_sign": {"agree": 4, "disagree": 0}, "on_each_pair's_order": {"agree": 6, "disagree": 0}}, "rev-vdW-DF2 against r²SCAN+rVV10": {"on_each_member's_sign": {"agree": 4, "disagree": 0}, "on_each_pair's_order": {"agree": 6, "disagree": 0}, "mean_difference": 0.187, "mean_absolute_difference_as_percent_of_the_mean_size": 13.5, "mean_absolute_difference_in_changes_between_members_as_percent_of_their_mean_size": 10.0}, "RPBE-D3 against r²SCAN+rVV10": {"on_each_member's_sign": {"agree": 4, "disagree": 0}, "on_each_pair's_order": {"agree": 6, "disagree": 0}, "mean_difference": 0.365, "mean_absolute_difference_as_percent_of_the_mean_size": 26.4, "mean_absolute_difference_in_changes_between_members_as_percent_of_their_mean_size": 28.9}, "HSE06-D3 against r²SCAN+rVV10": {"on_each_member's_sign": {"agree": 4, "disagree": 0}, "on_each_pair's_order": {"agree": 6, "disagree": 0}, "mean_difference": 0.108, "mean_absolute_difference_as_percent_of_the_mean_size": 7.8, "mean_absolute_difference_in_changes_between_members_as_percent_of_their_mean_size": 3.3}, "ωB97M-V against r²SCAN+rVV10": {"on_each_member's_sign": {"agree": 4, "disagree": 0}, "on_each_pair's_order": {"agree": 6, "disagree": 0}, "mean_difference": 0.0025, "mean_absolute_difference_as_percent_of_the_mean_size": 0.9, "mean_absolute_difference_in_changes_between_members_as_percent_of_their_mean_size": 4.1}}}]}